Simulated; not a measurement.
{"property": "structure and energy of a dislocation's core", "host": "BN", "host_structure": "zinc-blende", "dislocation": "Frank partial of vacancy type", "burgers_vector": "1/3⟨111⟩, 2.08 Å long", "line": "⟨110⟩", "fault_plane": "{111}", "form": "another bonding, which relaxed from the start '5/7 ring, with every atom fourfold' (rings as seen along the line)", "series": "The Frank partial of vacancy type by host and by form, and the dislocations of c-BN.", "cell": "A periodic cell of 308 atoms, 5.1 Å long along the line, has two straight dislocations of opposite sign, joined by a ribbon of intrinsic stacking fault. Each lies 11 Å from the nearest other, and the cell was strained to cancel its mean stress, except along the line. The two cores are chemically unlike, and can carry opposite charges, which shifts each one's electrostatic potential.", "method": "Plane-wave PAW DFT, at 0 K, with no vibrations or spin–orbit coupling. Every run has a cutoff of 330 eV (the middle of its fade, and below the program's default for many elements) and Gaussian smearing of 0.01 eV. r²SCAN relaxed the structures, at its own lattice. The values in HSE06 and a dielectric-dependent r²SCAN hybrid (22.4% exact exchange, which is 1/ε∞ in r²SCAN) are single points on those. Each supercell's energy follows the DFT code's search for lower electronic states, magnetic ones included. Forces are under 0.005 eV/Å on a 1×1×2 k-mesh that is shifted by a quarter step. The final energies and bands are on Γ-centred meshes, of 1×1×6 in r²SCAN, and 1×1×4 in HSE06 and the dielectric-dependent r²SCAN hybrid.", "search": "Classical potentials, fitted to other crystals of this sort or to this one, relaxed 7346 starts from elasticity, some after heating. DFT relaxed 3 of their low or well-known forms. The learned potential PET-MAD then relaxed 320 random leaps from the lowest, and DFT relaxed 1 of its other forms. Any that then split widely, glided or reacted with its partner is left out, though it may be lower. Only neutral, stoichiometric cells of this period were tried.", "definition": "Energies are for each Å of one dislocation, as the mean of the two. The excess is over the same atoms in the perfect crystal, and depends on this cell. The core's energy is that less the array's anisotropic elastic energy and the fault's, such that a lone dipole of width d along x has 2 E_core + 2 K ln(d/b) + γd. So it depends on the choice of b as the core's radius. The excess volume is the cell's over the crystal's for the same atoms, at the crystal's length along the line. Forms are compared by the core's energy, with r²SCAN's elastic and fault energies in every method.", "known_errors": "This kind of calculation missed its check against measurements. Only 4 of 11 HSE06 level depths were within a factor of 1.5 (median error 61%), and those of partials in CdTe, ZnSe and GaN, which charge each other in these cells, were 680–850% too deep. r²SCAN matched 9 of 11 imaged forms, no better than guessing, missing AlN's edge and GaN's mixed core. Two spacings in CdTe were 1% and 11% too wide. Energies and bond lengths are unchecked. For the lowest forms of 12 partials and Lomer dislocations, a cell with 1.8 times the atoms changed the core's energy by 0.005 eV/Å (2%) on average, and the array's HSE06 gap by 0.05 eV (5%). Split and metallic cores can change several times as much. In 19 random cases, twice as many leaps from another seed found a lower form twice, by up to 0.015 eV/Å (4%), and once missed the first search's, by 0.07 eV/Å (12%). In 58 tests of r²SCAN, PBEsol and RPBE on small cells, these settings gave forces within 0.5% of those at 600 eV with the default cores.", "doubts": ["Some of these results are doubtful; see the notes after them."], "excess_energy_eV_per_ang": {"r²SCAN": 4.035, "HSE06": 4.123, "dielectric-dependent r²SCAN hybrid": 4.232}, "agreement": "They span 0.197 eV/Å, or 5% of their mean size.", "in_r²SCAN": {"core_energy_eV_per_ang": 3.237, "elastic_energy_eV_per_ang": 0.694, "prefactor_K_eV_per_ang": 1.013, "fault_energy_mJ_per_m2": 207, "excess_volume_ang3_per_ang": 2.6, "crystal": {"lattice_ang": {"a": 3.61}, "stiffness_GPa": {"C11": 824, "C12": 175, "C44": 468}}}, "forms": {"energy_over_r²SCAN's_lowest_form_eV_per_ang": {"B core: a bonding that a classical potential proposed, split or spread over 4 Å; N core: a bonding that a classical potential proposed": {"r²SCAN": 0.0, "HSE06": 0.0, "dielectric-dependent r²SCAN hybrid": 0.0}, "a bonding that a classical potential proposed": {"r²SCAN": 0.242, "HSE06": 0.239, "dielectric-dependent r²SCAN hybrid": 0.24}, "another bonding, which relaxed from the start '5/7 ring, with every atom fourfold' (rings as seen along the line)": {"r²SCAN": 0.333, "HSE06": 0.336, "dielectric-dependent r²SCAN hybrid": 0.338}}, "agreement": "No method puts another form more than 0.005 eV/Å below r²SCAN's lowest.", "caution": "Some of these results are doubtful; see the notes after them.", "notes_on_the_results": {"caution": ["The forms' two cores ended from 14 to 16 Å apart along x. The elastic term makes up for that only roughly: one 60° core of Si differed by 0.06 eV/Å (18%) between 17 and 21 Å."]}}, "Kohn_Sham_levels": {"about": "In eV above the perfect crystal's valence edge, as the potential at the atoms farthest from the cores places it, and at the mesh's k-points. They include the shifts from the array's strain and its fault. Where has_gap is false, bands overlap or are partly filled. bands has up to four filled and four empty ones that reach into the gap (in a magnetic cell each is one spin's), each as its lowest and highest level, its filling, and at its end nearest mid-gap its shares within 2.3 bonds of the B core and the N core (where an even spread gives 0.11).", "r²SCAN": {"crystal's_gap": 5.0, "highest_filled_level": 2.42, "lowest_empty_level": 2.44, "has_gap": false, "sum_of_the_moments'_sizes_muB": 0.7}, "HSE06": {"crystal's_gap": 5.79, "highest_filled_level": 2.74, "lowest_empty_level": 3.42, "has_gap": true, "sum_of_the_moments'_sizes_muB": 1.45, "bands": [[0.48, 1.25, 1.0, 0.0, 0.94], [0.48, 1.46, 1.0, 0.0, 0.95], [0.7, 2.74, 1.0, 0.96, 0.0], [0.73, 2.74, 1.0, 0.96, 0.0], [3.42, 4.29, 0.0, 0.0, 0.95], [3.61, 4.35, 0.0, 0.15, 0.81], [3.64, 5.62, 0.0, 0.96, 0.0], [3.65, 5.62, 0.0, 0.81, 0.15]]}, "dielectric-dependent r²SCAN hybrid": {"crystal's_gap": 6.68, "highest_filled_level": 2.74, "lowest_empty_level": 4.31, "has_gap": true, "sum_of_the_moments'_sizes_muB": 1.61}}, "structure_in_r²SCAN": {"about": "z is along the line, and y normal to {111}. The atoms nearest to a core are given as element, x, y and z in Å from its middle, and Löwdin charge in e (less the cell's mean). Atoms count as bonded within 1.2 times the crystal's bond, and like ones that share no unlike neighbour within 1.22 times their covalent radii's sum and 1.4 bonds (1.5 if both lack a neighbour). A core is named after the element of most of its oddly bonded atoms.", "cell_ang": [[14.23, -13.4, -1.42], [12.63, 13.4, 1.1], [0.0, 0.0, 5.11]], "B core": {"period_ang": 2.55, "in_5.11_ang_of_line": {"rings_of_3_4_5_or_7_atoms": {"5": 4}, "atoms_without_their_four_usual_neighbours": {"B bonded to 2 B and 2 N": 4, "B bonded to 3 N": 2, "N bonded to 3 B": 2}}, "shortest_and_longest_bonds_ang": {"B–N": [1.46, 1.68], "B–B": [1.64, 2.04]}, "least_and_greatest_bond_angle_deg": [87, 134], "least_and_greatest_Voronoi_volume_percent_over_the_crystal's": [-11.8, 23.8], "electron's_potential_energy_around_it_over_the_far_atoms'_eV": 0.01, "atoms": ["B -0.84 -0.68 4.39 0.14", "B -0.84 -0.68 1.84 0.14", "N 0.50 -1.20 4.91 -0.38", "N 0.50 -1.20 2.35 -0.38", "B 1.17 -0.59 1.13 0.42", "B 1.17 -0.59 3.68 0.42", "B -1.41 0.50 0.27 0.12", "B -1.41 0.50 2.83 0.12", "N 1.04 1.43 1.32 -0.42", "N 1.04 1.43 3.87 -0.42", "B 0.34 2.09 2.64 0.39", "B 0.34 2.09 0.09 0.39", "N -1.20 1.95 0.18 -0.36", "N -1.20 1.95 2.74 -0.36", "N -1.96 -1.69 4.09 -0.37", "N -1.96 -1.69 1.53 -0.37", "N 2.65 -0.95 1.21 -0.38", "N 2.65 -0.95 3.76 -0.38", "N -2.84 0.18 0.25 -0.36", "N -2.84 0.18 2.80 -0.36", "B 0.43 -2.87 5.09 0.40", "B 0.43 -2.87 2.54 0.40"]}, "N core": {"period_ang": 5.11, "in_5.11_ang_of_line": {"rings_of_3_4_5_or_7_atoms": {"5": 2, "7": 6}, "atoms_without_their_four_usual_neighbours": {"N bonded to 2 B and 1 N": 4}}, "shortest_and_longest_bonds_ang": {"B–N": [1.45, 1.81], "N–N": [1.31, 1.32]}, "least_and_greatest_bond_angle_deg": [87, 142], "least_and_greatest_Voronoi_volume_percent_over_the_crystal's": [-12.2, 16.5], "electron's_potential_energy_around_it_over_the_far_atoms'_eV": 0.09, "atoms": ["N -0.14 0.43 4.15 -0.14", "N -0.14 0.51 1.65 -0.15", "N 0.43 -0.66 1.43 -0.17", "N 0.45 -0.70 3.82 -0.15", "B -1.55 0.74 3.92 0.38", "B 1.02 1.38 4.76 0.38", "B -1.55 0.77 1.37 0.38", "B 1.01 1.41 2.21 0.38", "B 1.87 -0.41 1.16 0.36", "B 1.88 -0.42 3.68 0.36", "B 0.13 -2.10 1.28 0.36", "N 1.83 1.05 1.00 -0.36", "N 1.84 1.05 3.54 -0.36", "B 0.14 -2.13 3.81 0.36", "N -2.23 0.13 0.08 -0.39", "N -2.24 0.13 2.63 -0.39", "N 2.51 -0.94 4.98 -0.36", "N -1.40 -2.30 1.27 -0.38", "N -1.40 -2.30 3.82 -0.38", "B -2.12 -1.68 0.02 0.40", "B -2.13 -1.68 2.57 0.40", "N 2.54 -0.94 2.43 -0.36", "N 0.87 -2.73 5.07 -0.38", "N -1.46 2.47 3.78 -0.40", "N -1.46 2.48 1.23 -0.39", "N 0.87 -2.75 2.51 -0.38"]}}, "notes_on_the_results": {"doubts": ["In r²SCAN this cell has little or no gap, so its energy and structure may depend on the few k-points along the line, and a hybrid's gap or moments there can be false.", "The DFT code warned of uncompensated_moments in r²SCAN."]}, "run_times": ["r²SCAN relaxations of a clean dipole's atoms and cell, in the DFT code, 2 runs (308 atoms): 932 to 1,018 s each on 8 vCPUs (AMD EPYC).", "r²SCAN band edges of a clean dipole, in the DFT code, 2 runs (308 atoms): 81 to 93 s each on 16 vCPUs (AMD EPYC).", "r²SCAN band edges of a clean dipole, in the DFT code (308 atoms): 33 s on one H100.", "r²SCAN single point of a clean dipole, with a search for lower electronic states, in the DFT code (308 atoms): 1,039 s on 8 vCPUs (AMD EPYC).", "HSE06 single point of a clean dipole, with a search for lower electronic states, in the DFT code (308 atoms): 53 s on one H100.", "dielectric-dependent r²SCAN hybrid single point of a clean dipole, with a search for lower electronic states, in the DFT code (308 atoms): 55 s on one H200.", "r²SCAN relaxations of the stacking fault alone, in the DFT code (12 atoms): 14 s on 8 vCPUs (AMD EPYC).", "a search for other forms of the cores, with the learned potential PET-MAD, 2 runs (308 to 312 atoms): 694 to 934 s each on 16 vCPUs (AMD EPYC, Intel Xeon).", "r²SCAN single point of the perfect supercell, with a search for lower electronic states, in the DFT code (336 atoms): 184 s on 8 vCPUs (AMD EPYC).", "HSE06 single point of the perfect supercell, with a search for lower electronic states, in the DFT code (336 atoms): 19 s on one H200.", "dielectric-dependent r²SCAN hybrid single point of the perfect supercell, with a search for lower electronic states, in the DFT code (336 atoms): 22 s on one H200."]}